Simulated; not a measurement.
{"material": "Pnma PrScO₃(100) on P-4m2 HgCdTe₂(100) [zincblende (110)]", "family": "junctions of semiconductors and insulators", "design": {"substrate": "HgCdTe2", "film": "PrScO3", "fit": 1}, "method": "One abrupt interface between two stoichiometric slabs in vacuum, at 0 K, with the film strained to the substrate. Indices are on the axes of each space group's standard setting. Each crystal was relaxed beforehand in r²SCAN+rVV10 in VASP. The learned potential PET-MAD ranked its faces and endings, and with D3 chose the arrangement, and but for magnetic metals and some other magnets set the film's thinning and inner displacements and each slab's far face, which DFT holds as they are. r²SCAN+rVV10 in our DFT code (PAW, 480 eV, dipole correction) relaxed up to 6 Å on each side of the interface, and the same atoms of each slab alone, for up to three pairs of endings. The values are those of the pair with the highest work of separation less the cost of its two cuts, which is the potential's less what the bare slabs gain in DFT. Band edges are those of the unstrained bulk crystals in HSE06, plus any spin–orbit shift from r²SCAN in VASP, lined up by the atoms' potentials in each slab's middle, and followed to the interface along any field there.", "check_against_measurements": {"summary": "The valence offsets were compared with published measurements on 103 pairs, whatever face was measured, and the conduction offsets on 40, many of them derived from measured gaps. They were 0.91 and 0.93 eV off (root mean square). Half of the valence offsets were within 0.38 eV, but 19 missed by over 1 eV, and the worst by 3.9 eV. Sorted afterwards, those with a face that is said to be made neutral by a partly filled plane, or with a warning of a field, did no better than predicting no change, and those with a gap of over 6 eV were about 1.2 eV off. The work and the dipole are unchecked. About a fifth of the library was added after this comparison: most of its magnets, ordered alloys and semimetals, every crystal of over 24 atoms, and those with Pr, Nd or a noble gas.", "properties": {"valence offset": {"bar": "missed, with a mean error in a change of 0.92 eV, against a bar of 0.35 and 1.76 for predicting no change", "least_change_taken_as_resolved": "0.95 eV"}, "conduction offset": {"bar": "missed, with a mean error in a change of 0.70 eV, against a bar of 0.35 and 1.42 for predicting no change", "least_change_taken_as_resolved": "0.95 eV"}}}, "warnings": ["Spin–orbit coupling may close or invert HgCdTe₂'s gap, which these edges don't allow for, so they may be out by a few tenths of an eV.", "Under this face, HgCdTe₂'s ordered cell has planes with unlike shares of Hg and Cd, where a random alloy's are alike. So its bare levels and the values belong to this ordering and ending, and needn't be the alloy's.", "The 4f electrons of Pr are held in the core, as for a trivalent atom, by pslibrary's PAW files with an added f projector that was set by agreement with VASP.", "HgCdTe₂ is a small ordered cell, which stands for a crystal whose mixed atoms are usually disordered. Its gap and band edges may differ from a random one's by a few tenths of an eV.", "In real PrScO₃, 4f levels can lie inside this gap, which may then be narrower by over 1 eV, with a higher valence edge, and neither code has them.", "Nothing tests how far the two crystals would react in time, or whether this interface could be grown. Other faces, endings or oxygen contents can give very different values."], "substrate": {"formula": "HgCdTe2", "space_group": "P-4m2", "lattice_lengths_A": [4.609, 4.609, 6.555], "face": "(100)", "cells_in_the_ending": 1, "outer_planes_before_relaxing": "CdTe, HgTe at 2.3 Å", "on_the_relaxed_bare_face": "each element's outermost atom lies at a depth of 0.0 Å for Te, 0.8 Å for Cd and 2.4 Å for Hg", "hse06_gap_eV": 0.43, "r2scan_rvv10_gap_without_spin_orbit_coupling_eV": 0.29, "spin_orbit_coupling_included": true, "bare_ionisation_energy_eV": 5.1, "bare_electron_affinity_eV": 4.67}, "film": {"formula": "PrScO3", "space_group": "Pnma", "lattice_lengths_A": [5.805, 8.038, 5.608], "face": "(100)", "cells_in_the_ending": 1, "outer_planes_before_relaxing": "O₂, PrO at 0.9 Å, Sc₂O at 1.2 Å, Pr at 1.5 Å", "on_the_relaxed_bare_face": "each element's outermost atom lies at a depth of 0.0 Å for O, 0.7 Å for Pr and 0.9 Å for Sc", "note": "The lattice lengths are the unstrained crystal's, and the bare levels the strained film's.", "hse06_gap_eV": 6.07, "r2scan_rvv10_gap_without_spin_orbit_coupling_eV": 4.87, "spin_orbit_coupling_included": true, "bare_ionisation_energy_eV": 7.09, "bare_electron_affinity_eV": 1.03}, "fit": "2 cells of PrScO₃(100) on 3 of HgCdTe₂(100), with [010] along [011], in 90.6 Å² and 200 atoms; the film is strained by +0.9% and −0.4% in the plane and −0.4% along its normal", "values": {"valence_offset_eV": -2.34, "conduction_offset_eV": 3.29, "work_of_separation_J_per_m2": 0.48, "shortest_distance_across_A": 2.2, "interface_dipole_eV": -0.35, "alignment": "straddling (type I), with the lower conduction edge in HgCdTe₂ and the higher valence edge in HgCdTe₂"}, "standard_errors": {}, "definitions": {"valence_offset_eV": "The film's valence edge less the substrate's.", "conduction_offset_eV": "The film's conduction edge less the substrate's.", "work_of_separation_J_per_m2": "The energy to part the interface into two relaxed slabs, with the film still strained.", "shortest_distance_across_A": "The shortest distance between an atom of the substrate and one of the film.", "interface_dipole_eV": "How far joining raises the film's levels against the substrate's, from where a common vacuum level puts them."}, "search": ["the learned potential PET-MAD, with D3's dispersion, relaxed 32 placings of 2 pairs of endings, and has a work of separation of 0.54 J/m² for this one", "HgCdTe₂ ends, before relaxing and in one cell of its face, in CdTe, HgTe at 2.3 Å", "PrScO₃ ends, before relaxing and in one cell of its face, in O₂, PrO at 0.9 Å, Sc₂O at 1.2 Å, Pr at 1.5 Å", "HgCdTe₂'s indices are on its ordered cell's axes, and its (100) is the (110) face of its parent zincblende", "the potential has no spin, and was given La in place of Pr"], "other_endings": ["in the same DFT with HgCdTe₂ ending in HgTe, CdTe at 2.3 Å, which ranks 0.10 J/m² behind: valence offset −1.96 eV, conduction offset +3.67 eV, dipole −0.07 eV and work of separation 0.38 J/m², with a bare ionisation energy of 5.21 eV for HgCdTe₂ and O–Hg nearest across (its joined cell's furthest atom, of Hg, moved 0.96 Å)"], "bonding": "shortest distance across 2.20 Å (O–Cd, the film's atom first); contacts within 1.17 times their covalent radii and 0.7 Å of both atoms' shortest: O–Cd 2.2 per nm² at 2.20–2.38 Å, Sc–Te 2.2 per nm² at 3.22–3.39 Å, Pr–Te 2.2 per nm² at 3.36–3.41 Å", "structure": {"cell_A": [[4.609, 6.555, 0.0], [-9.218, 6.555, 0.0], [0.0, 0.0, 56.0]], "symbols": "Hg Te Cd Te Hg Te Cd Te Hg Te Cd Te Hg Te Cd Te Hg Te Cd Te Hg Te Cd Te Hg Te Cd Te Hg Te Cd Te Hg Te Cd Te Hg Te Cd Te Hg Te Cd Te Hg Te Cd Te Hg Te Cd Te Hg Te Cd Te Hg Te Cd Te O O Pr O Sc Sc O Pr O O O O Pr O Sc Sc O Pr O O O O Pr O Sc Sc O Pr O O O O Pr O Sc Sc O Pr O O O O Pr O Sc Sc O Pr O O O O Pr O Sc Sc O Pr O O O O Pr O Sc Sc O Pr O O O O Pr O Sc Sc O Pr O O O O Pr O Sc Sc O Pr O O O O Pr O Sc Sc O Pr O O O O Pr O Sc Sc O Pr O O O O Pr O Sc Sc O Pr O O O O Pr O Sc Sc O Pr O O O O Pr O Sc Sc O Pr O O", "substrate_atoms": 60, "positions_from_the_learned_potential_A": [[-4.61, 6.11, 7.68], [-2.31, 11.33, 6.88], [-2.3, 9.91, 9.32], [-4.61, 8.26, 9.42], [-4.61, 6.56, 11.7], [-2.3, 11.46, 11.7], [-2.3, 9.83, 14.0], [-4.61, 8.2, 14.0], [-4.61, 6.56, 16.31], [-2.3, 11.46, 16.31], [-2.3, 9.83, 18.61], [-4.61, 8.2, 18.61], [-4.61, 6.56, 20.92], [-2.3, 11.46, 20.92], [-2.3, 9.83, 23.22], [-4.61, 8.2, 23.22], [-4.88, 6.47, 25.41], [-2.46, 11.33, 25.76], [-2.19, 9.38, 27.91], [-4.56, 7.78, 27.95], [-4.61, 12.66, 7.68], [2.3, 4.78, 6.88], [2.31, 3.36, 9.32], [0.0, 1.7, 9.42], [0.0, 0.0, 11.7], [2.3, 4.91, 11.7], [2.3, 3.28, 14.0], [-0.0, 1.65, 14.0], [0.0, 0.0, 16.31], [2.3, 4.91, 16.31], [2.3, 3.28, 18.61], [-0.0, 1.65, 18.61], [0.0, 0.0, 20.92], [2.3, 4.91, 20.92], [2.3, 3.28, 23.22], [-0.0, 1.65, 23.22], [0.1, 0.26, 25.74], [2.53, 4.91, 25.53], [-6.57, 9.81, 27.74], [-0.06, 2.11, 27.94], [-0.0, 6.11, 7.68], [-2.31, 4.78, 6.88], [-2.3, 3.36, 9.32], [0.0, 8.26, 9.42], [0.0, 6.56, 11.7], [-2.3, 4.91, 11.7], [-2.3, 3.28, 14.0], [0.0, 8.2, 14.0], [0.0, 6.56, 16.31], [-2.3, 4.91, 16.31], [-2.3, 3.28, 18.61], [0.0, 8.2, 18.61], [0.0, 6.56, 20.92], [-2.3, 4.91, 20.92], [-2.3, 3.28, 23.22], [0.0, 8.2, 23.22], [0.17, 6.37, 25.36], [-2.36, 5.15, 25.25], [-2.48, 3.06, 26.94], [0.16, 7.93, 27.63], [-6.84, 5.65, 49.12], [-4.67, 8.74, 49.12], [-4.08, 10.92, 48.42], [0.86, 2.5, 48.51], [1.4, 4.44, 48.18], [-0.79, 1.33, 48.18], [-2.18, 9.57, 48.12], [-6.51, 7.72, 48.08], [-8.82, 6.44, 47.08], [-6.07, 10.36, 47.07], [-5.99, 5.4, 46.46], [-4.15, 8.03, 46.46], [2.83, 6.0, 45.65], [-6.93, 8.03, 45.56], [-5.35, 9.35, 45.36], [-7.63, 6.09, 45.36], [-3.72, 10.67, 45.22], [-4.21, 6.1, 45.04], [-0.02, 0.13, 44.17], [2.78, 4.12, 44.17], [-6.45, 5.75, 43.6], [-4.63, 8.32, 43.61], [-4.21, 11.02, 42.74], [0.89, 2.46, 42.65], [1.6, 4.42, 42.44], [-0.71, 1.15, 42.44], [-2.3, 9.66, 42.23], [-6.42, 7.66, 42.15], [-8.8, 6.37, 41.28], [-6.01, 10.36, 41.27], [-6.01, 5.44, 40.72], [-4.19, 8.01, 40.72], [2.79, 6.02, 39.85], [-6.91, 8.03, 39.76], [-5.32, 9.34, 39.55], [-7.62, 6.06, 39.55], [-3.72, 10.66, 39.34], [-4.21, 6.1, 39.26], [-0.02, 0.13, 38.39], [2.78, 4.12, 38.39], [-6.45, 5.75, 37.82], [-4.63, 8.32, 37.83], [-4.21, 11.02, 36.95], [0.89, 2.46, 36.87], [1.6, 4.42, 36.66], [-0.71, 1.15, 36.66], [-2.3, 9.66, 36.45], [-6.42, 7.66, 36.37], [-8.8, 6.37, 35.5], [-6.01, 10.36, 35.49], [-6.02, 5.45, 34.97], [-4.19, 8.05, 34.95], [2.78, 6.06, 34.05], [-6.89, 8.01, 33.91], [-5.29, 9.35, 33.76], [-7.62, 6.04, 33.76], [-3.69, 10.65, 33.54], [-4.24, 6.13, 33.48], [-0.04, 0.21, 32.68], [2.77, 4.12, 32.64], [-6.41, 5.68, 32.05], [-4.59, 8.38, 31.98], [-4.14, 10.95, 31.06], [0.85, 2.52, 31.13], [1.74, 4.45, 31.0], [-0.62, 0.99, 30.88], [-2.25, 9.65, 30.33], [-6.54, 7.71, 30.68], [-8.38, 6.38, 30.08], [-6.06, 10.13, 29.87], [-2.23, 2.37, 49.12], [-0.06, 5.46, 49.12], [0.53, 7.64, 48.42], [-3.75, 5.77, 48.51], [-3.21, 7.72, 48.18], [-5.4, 4.6, 48.18], [2.43, 6.29, 48.12], [-1.9, 4.44, 48.08], [-4.21, 3.16, 47.08], [-1.46, 7.08, 47.07], [-1.38, 2.12, 46.46], [0.46, 4.75, 46.46], [-1.78, 9.28, 45.65], [-2.32, 4.75, 45.56], [-0.74, 6.07, 45.36], [-3.02, 2.81, 45.36], [0.89, 7.39, 45.22], [0.4, 2.82, 45.04], [-4.63, 3.41, 44.17], [-1.83, 7.4, 44.17], [-1.84, 2.48, 43.6], [-0.02, 5.05, 43.61], [0.4, 7.74, 42.74], [-3.72, 5.74, 42.65], [-3.01, 7.7, 42.44], [-5.32, 4.42, 42.44], [2.3, 6.39, 42.23], [-1.82, 4.38, 42.15], [-4.19, 3.09, 41.28], [-1.41, 7.09, 41.27], [-1.4, 2.17, 40.72], [0.42, 4.73, 40.72], [-1.81, 9.3, 39.85], [-2.31, 4.75, 39.76], [-0.71, 6.06, 39.55], [-3.01, 2.79, 39.55], [0.89, 7.38, 39.34], [0.39, 2.83, 39.26], [-4.63, 3.41, 38.39], [-1.83, 7.4, 38.39], [-1.84, 2.48, 37.82], [-0.02, 5.05, 37.83], [0.4, 7.74, 36.95], [-3.72, 5.74, 36.87], [-3.01, 7.7, 36.66], [-5.32, 4.42, 36.66], [2.3, 6.39, 36.45], [-1.82, 4.38, 36.37], [-4.19, 3.09, 35.5], [-1.41, 7.09, 35.49], [-1.43, 2.15, 34.95], [0.39, 4.76, 34.96], [-1.81, 9.29, 34.08], [-2.33, 4.75, 33.92], [-0.71, 6.07, 33.74], [-3.01, 2.77, 33.73], [0.88, 7.39, 33.53], [0.36, 2.82, 33.49], [-4.68, 3.42, 32.62], [-1.92, 7.42, 32.63], [-1.81, 2.44, 32.03], [0.01, 5.04, 32.05], [0.47, 7.7, 31.01], [-3.8, 5.8, 31.11], [-2.88, 7.64, 30.85], [-5.22, 4.29, 30.93], [2.33, 6.37, 30.71], [-1.89, 4.45, 30.61], [-3.79, 3.27, 29.98], [-1.39, 6.64, 30.02]], "relaxed_positions_A": [[-4.61, 6.11, 7.68], [-2.31, 11.33, 6.88], [-2.3, 9.91, 9.32], [-4.61, 8.26, 9.42], [-4.61, 6.56, 11.7], [-2.3, 11.46, 11.7], [-2.3, 9.83, 14.0], [-4.61, 8.2, 14.0], [-4.61, 6.56, 16.31], [-2.3, 11.46, 16.31], [-2.3, 9.83, 18.61], [-4.61, 8.2, 18.61], [-4.61, 6.56, 20.92], [-2.3, 11.46, 20.92], [-2.3, 9.83, 23.22], [-4.61, 8.2, 23.22], [-4.96, 6.45, 25.39], [-2.51, 11.32, 25.76], [-2.19, 9.33, 27.93], [-4.58, 7.75, 27.92], [-4.61, 12.66, 7.68], [2.3, 4.78, 6.88], [2.31, 3.36, 9.32], [0.0, 1.7, 9.42], [0.0, 0.0, 11.7], [2.3, 4.91, 11.7], [2.3, 3.28, 14.0], [0.0, 1.65, 14.0], [0.0, 0.0, 16.31], [2.3, 4.91, 16.31], [2.3, 3.28, 18.61], [0.0, 1.65, 18.61], [0.0, 0.0, 20.92], [2.3, 4.91, 20.92], [2.3, 3.28, 23.22], [0.0, 1.65, 23.22], [0.06, 0.32, 25.8], [2.54, 4.93, 25.51], [-6.52, 9.84, 27.74], [-0.08, 2.23, 27.92], [-0.0, 6.11, 7.68], [-2.31, 4.78, 6.88], [-2.3, 3.36, 9.32], [0.0, 8.26, 9.42], [0.0, 6.56, 11.7], [-2.3, 4.91, 11.7], [-2.3, 3.28, 14.0], [0.0, 8.2, 14.0], [0.0, 6.56, 16.31], [-2.3, 4.91, 16.31], [-2.3, 3.28, 18.61], [0.0, 8.2, 18.61], [0.0, 6.56, 20.92], [-2.3, 4.91, 20.92], [-2.3, 3.28, 23.22], [0.0, 8.2, 23.22], [0.14, 6.37, 25.38], [-2.4, 5.16, 25.25], [-2.56, 3.08, 26.96], [0.16, 7.87, 27.67], [-6.83, 5.66, 49.09], [-4.66, 8.75, 49.09], [-4.07, 10.93, 48.38], [0.87, 2.51, 48.48], [1.42, 4.45, 48.15], [-0.78, 1.33, 48.15], [-2.17, 9.58, 48.09], [-6.49, 7.73, 48.04], [-8.81, 6.45, 47.04], [-6.05, 10.37, 47.03], [-5.98, 5.4, 46.43], [-4.13, 8.04, 46.43], [2.85, 6.01, 45.61], [-6.92, 8.04, 45.52], [-5.33, 9.36, 45.32], [-7.62, 6.1, 45.33], [-3.71, 10.68, 45.19], [-4.19, 6.11, 45.0], [-0.0, 0.14, 44.13], [2.79, 4.13, 44.13], [-6.43, 5.76, 43.57], [-4.61, 8.33, 43.57], [-4.2, 11.03, 42.7], [0.9, 2.47, 42.62], [1.61, 4.43, 42.41], [-0.69, 1.16, 42.41], [-2.29, 9.67, 42.2], [-6.41, 7.67, 42.11], [-8.79, 6.38, 41.24], [-6.0, 10.37, 41.23], [-6.0, 5.45, 40.69], [-4.18, 8.02, 40.68], [2.81, 6.03, 39.81], [-6.9, 8.03, 39.73], [-5.31, 9.35, 39.51], [-7.61, 6.07, 39.52], [-3.71, 10.67, 39.31], [-4.2, 6.11, 39.23], [-0.0, 0.14, 38.35], [2.79, 4.13, 38.35], [-6.43, 5.76, 37.79], [-4.61, 8.33, 37.79], [-4.2, 11.03, 36.92], [0.9, 2.47, 36.84], [1.61, 4.43, 36.63], [-0.69, 1.16, 36.63], [-2.29, 9.67, 36.42], [-6.41, 7.67, 36.33], [-8.79, 6.38, 35.46], [-6.0, 10.37, 35.45], [-6.0, 5.47, 34.93], [-4.19, 8.05, 34.92], [2.81, 6.06, 34.05], [-6.9, 8.03, 33.88], [-5.28, 9.35, 33.73], [-7.6, 6.05, 33.72], [-3.65, 10.64, 33.5], [-4.24, 6.15, 33.44], [-0.02, 0.19, 32.64], [2.81, 4.15, 32.61], [-6.39, 5.71, 32.01], [-4.58, 8.35, 31.98], [-4.14, 10.97, 31.08], [0.87, 2.54, 31.11], [1.75, 4.46, 30.97], [-0.6, 1.0, 30.85], [-2.28, 9.69, 30.28], [-6.53, 7.74, 30.66], [-8.38, 6.41, 30.04], [-6.03, 10.14, 29.86], [-2.22, 2.38, 49.09], [-0.05, 5.47, 49.09], [0.54, 7.65, 48.38], [-3.74, 5.78, 48.48], [-3.19, 7.73, 48.15], [-5.38, 4.61, 48.15], [2.44, 6.3, 48.09], [-1.88, 4.45, 48.04], [-4.2, 3.17, 47.04], [-1.44, 7.09, 47.03], [-1.37, 2.13, 46.43], [0.48, 4.76, 46.43], [-1.76, 9.29, 45.61], [-2.31, 4.76, 45.52], [-0.72, 6.08, 45.32], [-3.01, 2.82, 45.33], [0.9, 7.4, 45.19], [0.41, 2.83, 45.0], [-4.61, 3.42, 44.13], [-1.82, 7.41, 44.13], [-1.82, 2.49, 43.57], [-0.0, 5.06, 43.57], [0.41, 7.75, 42.7], [-3.71, 5.75, 42.62], [-3.0, 7.71, 42.41], [-5.3, 4.43, 42.41], [2.32, 6.4, 42.2], [-1.8, 4.39, 42.11], [-4.18, 3.1, 41.24], [-1.39, 7.09, 41.23], [-1.39, 2.18, 40.69], [0.43, 4.74, 40.68], [-1.8, 9.31, 39.81], [-2.29, 4.76, 39.73], [-0.7, 6.07, 39.51], [-3.0, 2.79, 39.52], [0.9, 7.39, 39.31], [0.41, 2.84, 39.23], [-4.61, 3.42, 38.35], [-1.82, 7.41, 38.35], [-1.82, 2.49, 37.79], [-0.0, 5.06, 37.79], [0.41, 7.75, 36.92], [-3.71, 5.75, 36.84], [-3.0, 7.71, 36.63], [-5.3, 4.43, 36.63], [2.32, 6.4, 36.42], [-1.8, 4.39, 36.33], [-4.18, 3.1, 35.46], [-1.39, 7.09, 35.45], [-1.41, 2.17, 34.92], [0.39, 4.75, 34.93], [-1.78, 9.29, 34.09], [-2.34, 4.77, 33.89], [-0.69, 6.07, 33.72], [-2.99, 2.78, 33.71], [0.91, 7.38, 33.52], [0.36, 2.83, 33.44], [-4.67, 3.39, 32.58], [-1.89, 7.44, 32.62], [-1.78, 2.46, 32.01], [0.02, 5.03, 32.03], [0.48, 7.73, 31.06], [-3.78, 5.79, 31.08], [-2.86, 7.66, 30.85], [-5.21, 4.29, 30.89], [2.33, 6.39, 30.7], [-1.9, 4.47, 30.61], [-3.8, 3.27, 29.94], [-1.37, 6.68, 30.02]], "largest_force_eV_per_A": 0.06}, "run_times": ["structure search with the learned potential PET-MAD and D3 (200 atoms): 226 s on 16 vCPUs (Intel Xeon).", "r²SCAN+rVV10 potentials and edges of a bulk crystal in our DFT code, 2 runs (4 to 20 atoms): 4 to 6 s each on 16 vCPUs (AMD EPYC).", "HSE06 band edges of a bulk crystal in our DFT code (4 atoms): 8 s on 16 vCPUs (AMD EPYC).", "HSE06 band edges of a bulk crystal in our DFT code (20 atoms): 122 s on 60 vCPUs (AMD EPYC).", "r²SCAN+rVV10 relaxation of a slab in our DFT code, 5 runs (60 to 200 atoms): 56 to 2,889 s each on 16 vCPUs (AMD EPYC, Intel Xeon).", "r²SCAN+rVV10 single point of a slab in our DFT code, 5 runs (60 to 200 atoms): 48 to 861 s each on 16 vCPUs (AMD EPYC, Intel Xeon)."]}